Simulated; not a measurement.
{"series": "Ordered monolayers: R = undec-10-enyl; bare Ru(0001); 4.54 molecules per nm²", "what_changes": "the head", "about": "These values are gathered from the members' own records, and the series may have further members that aren't given here. A pair of members is compared in the methods that have both. The methods disagree on it if two put it in opposite orders, each by more than any stated margin, and it's otherwise too close to tell if one is within that margin. Signs are counted likewise. A percentage is null where the mean size is within the margin. Agreement between methods doesn't show that they're right.", "quantities": [{"quantity": "the energy of the equation, per molecule, in eV", "methods_and_checks": ["Plane-wave PAW DFT in VASP 6.6.1, at 0 K with no vibrations. rev-vdW-DF2 relaxed the structures, and r²SCAN+rVV10, optB88-vdW and BEEF-vdW are single points on those. These calculations missed our marks against measured monolayers, as their changes of work function are off by 69 to 87%, mostly too negative, and their energies are unchecked. A second, harder search of 55 random layers found a packing over 0.1 eV lower for 3 of them, by up to 0.3 eV (16%). It moved their changes of work function, which depend strongly on the packing, by about 0.14 eV (12%) on average, and by up to 1.6 eV."], "members": [{"member": "R–COOH → RCOO* + ½ H₂", "rev-vdW-DF2": -2.15, "r²SCAN+rVV10": -2.34, "optB88-vdW": -2.6, "BEEF-vdW": -1.62}, {"member": "R–SH → RS* + ½ H₂", "rev-vdW-DF2": -2.99, "r²SCAN+rVV10": -3.2, "optB88-vdW": -3.24, "BEEF-vdW": -2.31}], "agreement": {"margin": 0.1, "all methods": {"on_each_member's_sign": {"agree": 2, "disagree": 0}, "on_each_pair's_order": {"agree": 1, "disagree": 0}}, "r²SCAN+rVV10 against rev-vdW-DF2": {"on_each_member's_sign": {"agree": 2, "disagree": 0}, "on_each_pair's_order": {"agree": 1, "disagree": 0}, "mean_difference": -0.2, "mean_absolute_difference_as_percent_of_the_mean_size": 7.8, "mean_absolute_difference_in_changes_between_members_as_percent_of_their_mean_size": 2.4}, "optB88-vdW against rev-vdW-DF2": {"on_each_member's_sign": {"agree": 2, "disagree": 0}, "on_each_pair's_order": {"agree": 1, "disagree": 0}, "mean_difference": -0.35, "mean_absolute_difference_as_percent_of_the_mean_size": 13.6, "mean_absolute_difference_in_changes_between_members_as_percent_of_their_mean_size": 23.8}, "BEEF-vdW against rev-vdW-DF2": {"on_each_member's_sign": {"agree": 2, "disagree": 0}, "on_each_pair's_order": {"agree": 1, "disagree": 0}, "mean_difference": 0.605, "mean_absolute_difference_as_percent_of_the_mean_size": 23.5, "mean_absolute_difference_in_changes_between_members_as_percent_of_their_mean_size": 17.9}}}, {"quantity": "the change of work function, in eV", "methods_and_checks": ["Plane-wave PAW DFT in VASP 6.6.1, at 0 K with no vibrations. rev-vdW-DF2 relaxed the structures, and r²SCAN+rVV10, optB88-vdW and BEEF-vdW are single points on those. These calculations missed our marks against measured monolayers, as their changes of work function are off by 69 to 87%, mostly too negative, and their energies are unchecked. A second, harder search of 55 random layers found a packing over 0.1 eV lower for 3 of them, by up to 0.3 eV (16%). It moved their changes of work function, which depend strongly on the packing, by about 0.14 eV (12%) on average, and by up to 1.6 eV."], "members": [{"member": "R–COOH → RCOO* + ½ H₂", "rev-vdW-DF2": -1.44, "r²SCAN+rVV10": -1.44, "optB88-vdW": -1.39, "BEEF-vdW": -1.25}, {"member": "R–SH → RS* + ½ H₂", "rev-vdW-DF2": -1.68, "r²SCAN+rVV10": -1.65, "optB88-vdW": -1.64, "BEEF-vdW": -1.49}], "agreement": {"margin": 0.3, "all methods": {"on_each_member's_sign": {"agree": 2, "disagree": 0}, "on_each_pair's_order": {"agree": 0, "disagree": 0, "too_close_to_tell": 1}}, "r²SCAN+rVV10 against rev-vdW-DF2": {"on_each_member's_sign": {"agree": 2, "disagree": 0}, "on_each_pair's_order": {"agree": 0, "disagree": 0, "too_close_to_tell": 1}, "mean_difference": 0.015, "mean_absolute_difference_as_percent_of_the_mean_size": 1.0, "mean_absolute_difference_in_changes_between_members_as_percent_of_their_mean_size": null}, "optB88-vdW against rev-vdW-DF2": {"on_each_member's_sign": {"agree": 2, "disagree": 0}, "on_each_pair's_order": {"agree": 0, "disagree": 0, "too_close_to_tell": 1}, "mean_difference": 0.045, "mean_absolute_difference_as_percent_of_the_mean_size": 2.9, "mean_absolute_difference_in_changes_between_members_as_percent_of_their_mean_size": null}, "BEEF-vdW against rev-vdW-DF2": {"on_each_member's_sign": {"agree": 2, "disagree": 0}, "on_each_pair's_order": {"agree": 0, "disagree": 0, "too_close_to_tell": 1}, "mean_difference": 0.19, "mean_absolute_difference_as_percent_of_the_mean_size": 12.2, "mean_absolute_difference_in_changes_between_members_as_percent_of_their_mean_size": null}}}]}